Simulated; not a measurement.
{"property": "ideal tensile strength", "host": "BeTe", "host_structure": "zinc-blende", "load": "tension along [1 0 0]", "series": ["Ideal strengths of zinc-blende BeTe", "The ideal strength of zinc-blende crystals in tension along [1 0 0]"], "definition": "The crystal is stretched along [1 0 0], which is z, with its atoms and the other five stresses relaxed. The x axis is along [0 1 0]. The ideal strength is the first peak of the true stress against the engineering strain, along a path that keeps the cell's periodicity and the symmetry that the load leaves. It is an upper bound for a crystal with no defects, and real ones usually fail far below it.", "method": "r²SCAN, PBEsol and RPBE each relaxed the crystal and followed its own path, in VASP 6.6.1 (a patched build), in a cell of 2 atoms with 5,832 k-points and Gaussian smearing of 0.1 eV. All values are from plane waves to 600 eV and the PAW datasets Be and Te (but Te_GW in HSE06). Stresses were corrected for the basis's Pulay stress. An optimiser of ours relaxed whatever the load's symmetry leaves free, until what was left should change the stress by about 1% or 0.02 GPa, though a point, even the peak, can be some 6% high where the crystal is about to give way. The highest point was then nudged, within that symmetry, and relaxed again more tightly. A fall of under 2% or 0.03 GPa isn't counted as a peak. The peak is the highest calculated point, so its strain can be off by half a step, and its stress can be about 2% low. HSE06 is a single point at r²SCAN's peak, on 125 k-points. Its stress is the slope of its energy along that path, with r²SCAN's change to the finer mesh added, so it only estimates its own peak. The runs had no spin, and at the highest stress a start from parallel moments found no lower state. r²SCAN's path was tested near its highest stress, and further back if it was unstable there. The test took the phonons by finite displacements (Phonopy), at the 16 wavevectors of a supercell of 32 atoms with 64 k-points, and long waves in every direction from the elastic constants under that stress. It misses instabilities at other wavevectors, and any that has healed by that strain. Wavevectors are in the conventional cell's reciprocal vectors. A long wave's stiffness isn't given where a phonon at Γ is imaginary. Gaps are those on the k-mesh. There is no spin–orbit coupling, zero-point motion or temperature.", "known_errors": "On the cases calculated so far, the main method missed its check against published measurements, most of them taken from abstracts or at second hand: the limit in tension should be at least the strength of the best whiskers, nanowires and sheets, and was 2.4 times that at the median of 31 axes. But it was over 10% below in 5, mostly fcc metals along [1 1 0], whose measurements are themselves doubtful. Over all, the order was right in 84% of the pairs whose measurements differ by over 30%. In a sample of cases, a finer k-mesh with less smearing moved most peaks by under 1%, but several metals' by up to 7%. Where a curve pauses, the mesh can also decide whether that pause counts as the first peak, and so change the value severalfold. Single points in a second code, our DFT code, on the same structures gave most peak stresses within 2%, and all over 1 GPa within 6%. Where PBEsol's peak was estimated in the same way as HSE06's, as a test, it missed that functional's own by 1% at the median, but by over 10% in a few cases.", "peak_stress_GPa": {"r2SCAN": 25.5, "PBEsol": 24.7, "RPBE": 22.4, "HSE06": 26.8}, "agreement": "The methods span 4.4 GPa, or 18% of their mean size.", "strain_at_the_peak_percent": {"r2SCAN": 47.5, "PBEsol": 45.0, "RPBE": 45.0}, "how_the_path_ends": {"r2SCAN, PBEsol and RPBE": "The stress passes through a smooth peak."}, "earlier_instability": "In r²SCAN the path becomes unstable at about 27.9% strain and 20.7 GPa, which is 81% of its highest stress, by a soft phonon at q = (0, 1, 0). Beyond that the crystal would leave this path. It may fail there, or turn into a less symmetric form that carries more, which wasn't followed.", "peak_stress_over_modulus_under_this_load_r2SCAN": 0.319, "unstrained_crystal": {"space_group": "F-43m (216)", "conventional_cell_to_which_the_indices_refer": {"r2SCAN": {"a_ang": 5.663}, "PBEsol": {"a_ang": 5.612}, "RPBE": {"a_ang": 5.72}}, "modulus_under_this_load_from_the_elastic_constants_r2SCAN_GPa": 80, "the_same_from_a_parabola_through_the_path's_first_three_points_r2SCAN_GPa": 80, "structure_r2SCAN": {"cell_ang": [[2.831, 2.831, 0.0], [0.0, 2.831, 2.831], [2.831, 0.0, 2.831]], "atoms_ang": ["Be 0.000 0.000 0.000", "Te 1.416 1.416 1.416"]}}, "path_r2SCAN": {"columns": ["strain_percent", "stress_GPa", "energy_meV_per_atom", "volume_change_percent", "strain_along_x_percent", "strain_along_y_percent", "the_Be–Te_bond_that_stretches_most_ang", "gap_eV"], "rows": ["0.0 | 0.0 | 0.0 | 0.0 | 0.0 | 0.0 | 2.452 | 2.38", "1.0 | 0.81 | 0.6 | 0.5 | -0.3 | -0.3 | 2.456 | 2.33", "2.5 | 2.04 | 3.6 | 1.2 | -0.7 | -0.7 | 2.462 | 2.27", "5.0 | 4.15 | 14.3 | 2.4 | -1.2 | -1.2 | 2.474 | 2.18", "7.5 | 6.27 | 32.2 | 3.8 | -1.7 | -1.7 | 2.488 | 2.1", "10.0 | 8.38 | 57.1 | 5.3 | -2.1 | -2.1 | 2.503 | 2.02", "12.5 | 10.4 | 88.9 | 6.9 | -2.5 | -2.5 | 2.519 | 1.95", "15.0 | 12.4 | 127.3 | 8.6 | -2.8 | -2.8 | 2.537 | 1.89", "17.5 | 14.3 | 171.9 | 10.4 | -3.1 | -3.1 | 2.556 | 1.82", "20.0 | 16.1 | 222.4 | 12.3 | -3.3 | -3.3 | 2.576 | 1.76", "22.5 | 17.7 | 278.3 | 14.3 | -3.4 | -3.4 | 2.598 | 1.57", "25.0 | 19.2 | 339.3 | 16.4 | -3.5 | -3.5 | 2.62 | 1.36", "27.5 | 20.5 | 404.8 | 18.6 | -3.6 | -3.6 | 2.643 | 1.16", "30.0 | 21.7 | 474.5 | 20.8 | -3.6 | -3.6 | 2.667 | 0.98", "32.5 | 22.8 | 547.8 | 23.2 | -3.6 | -3.6 | 2.691 | 0.8", "35.0 | 23.6 | 624.2 | 25.6 | -3.5 | -3.5 | 2.717 | 0.63", "37.5 | 24.3 | 703.4 | 28.2 | -3.5 | -3.5 | 2.743 | 0.4", "40.0 | 24.9 | 784.7 | 30.8 | -3.3 | -3.3 | 2.77 | 0.0", "42.5 | 25.2 | 867.8 | 33.5 | -3.2 | -3.2 | 2.797 | 0.0", "45.0 | 25.4 | 951.9 | 36.0 | -3.1 | -3.1 | 2.824 | 0.0", "47.5 | 25.5 | 1036.5 | 38.2 | -3.2 | -3.2 | 2.849 | 0.0", "50.0 | 25.2 | 1120.8 | 40.6 | -3.2 | -3.2 | 2.875 | 0.0", "52.5 | 24.9 | 1203.4 | 41.4 | -3.7 | -3.7 | 2.895 | 0.0"]}, "tests_of_stability_r2SCAN": {"columns": ["strain_percent", "lowest_phonon", "stiffness_of_the_softest_long_wave_GPa"], "rows": ["25.0 | 1.74 THz at q = (0, 1, 0) | 6.5", "27.5 | 0.75 THz at q = (0, 1, 0) | 5.2", "30.0 | 1.67i THz at q = (0, 1, 0) | 1.1", "32.5 | 2.69i THz at q = (0, 1, 0) | –", "35.0 | 3.99i THz at Γ | –", "40.0 | 6.66i THz at Γ | –"]}, "path_PBEsol_strain_percent_and_stress_GPa": "0.0 0.0; 1.0 0.78; 2.5 1.97; 5.0 4.01; 7.5 6.08; 10.0 8.14; 12.5 10.2; 15.0 12.1; 17.5 14.0; 20.0 15.7; 22.5 17.3; 25.0 18.8; 27.5 20.1; 30.0 21.3; 32.5 22.4; 35.0 23.3; 37.5 23.9; 40.0 24.4; 42.5 24.6; 45.0 24.7; 47.5 24.3; 50.0 22.5", "path_RPBE_strain_percent_and_stress_GPa": "0.0 0.0; 1.0 0.74; 2.5 1.89; 5.0 3.82; 7.5 5.76; 10.0 7.67; 12.5 9.52; 15.0 11.3; 17.5 13.0; 20.0 14.5; 22.5 15.9; 25.0 17.2; 27.5 18.4; 30.0 19.4; 32.5 20.3; 35.0 21.0; 37.5 21.6; 40.0 22.0; 42.5 22.2; 45.0 22.4; 47.5 22.3; 50.0 22.0; 52.5 21.5", "at_the_highest_stress_r2SCAN": {"space_group": "I-4m2 (119)", "stresses_xx_yy_zz_yz_xz_xy_GPa_tension_positive": [0.0, 0.0, 25.5, 0.0, 0.0, 0.0], "bonds_in_the_cell_with_their_lengths_unstrained_and_here_ang": ["4 Be–Te: 2.45 to 2.85"], "structure": {"cell_ang": [[2.741, 2.741, 0.0], [0.0, 2.741, 4.176], [2.741, 0.0, 4.176]], "atoms_ang": ["Be 0.000 0.000 0.000", "Te 1.370 1.370 2.088"]}}, "gaps_there_on_HSE06's_mesh_eV": {"HSE06": 0.0, "r2SCAN": 0.0}, "run_times": ["r²SCAN relaxation of the crystal, in VASP (2 atoms): 111 s on 16 vCPUs (AMD EPYC).", "r²SCAN relaxations along the path, in VASP (2 atoms): 1,027 s on 16 vCPUs (AMD EPYC).", "r²SCAN single point at the peak, and a trial of moments, in VASP (2 atoms): 189 s on 16 vCPUs (AMD EPYC).", "HSE06 single point at the peak, in VASP (2 atoms): 596 s on 32 vCPUs (AMD EPYC).", "r²SCAN single point at the peak, in VASP (2 atoms): 16 s on 16 vCPUs (Intel Xeon).", "r²SCAN phonons and stiffness of the unstrained crystal, in VASP (32 atoms): 1,080 s on 32 vCPUs (AMD EPYC).", "r²SCAN phonons and stiffness of the strained crystal, in VASP, 6 runs (32 atoms): 1,021 to 1,474 s each on 32 vCPUs (AMD EPYC, Intel Xeon).", "PBEsol relaxation of the crystal, in VASP (2 atoms): 20 s on 16 vCPUs (Intel Xeon).", "PBEsol relaxations along the path, in VASP (2 atoms): 415 s on 16 vCPUs (AMD EPYC).", "RPBE relaxation of the crystal, in VASP (2 atoms): 37 s on 16 vCPUs (AMD EPYC).", "RPBE relaxations along the path, in VASP (2 atoms): 533 s on 16 vCPUs (AMD EPYC)."]}